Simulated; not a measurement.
{"formula": "AgAl", "space_group": "Pmmn", "property": "orbital make-up of the electronic states", "method": {"name": "r²SCAN, with Löwdin's projections of the states", "program": "our DFT code", "known_error": "In our tests on 61 crystals, our DFT code and VASP agreed within 0.05 eV on a centre and 1 point on a share nine times in ten, but another choice of orbitals often changes a share by 10 to 60% of itself, and typically moves a centre by 0.1 eV, or by 0.3 for an early metal's d and 0.7 for a metal's p."}, "notes": ["Our DFT code projects the states on free atoms' orbitals, made orthogonal by Löwdin's method, and our own script averages over energy, so counts and shares are approximate.", "A shell's centre is the mean energy of the middle 80% of its filled states, over all its element's atoms, and its marks are the means around their 10% and 90% points. Its count includes its share of the bonds, so a formally empty shell has one too.", "Energies are from the Fermi level, and states are counted down to −12 eV, or −17 for Al 3p. A shell may have gaps between its marks, so its centre is a mean and needn't be a level. Weight in a distant band can pull a mark far out, and the centre too.", "Densities of states are of both spins, and are converged to about 5%, except beside narrow peaks and in dips. Those at the Fermi level are averaged over about 0.1 eV, so beside a steep edge they take in its tail.", "The rest of the states lies in shells that aren't named, such as most elements' outer s, or in no orbital, as between the atoms. Most metals' empty p shells aren't projected on, so their neighbours' counts and shares take in part of that weight."], "structure": {"origin_choice": 2, "cell": {"a": 3.05, "b": 3.919, "c": 5.473}, "sites": [["Ag", "2a", 0.25, 0.25, 0.1409], ["Al", "2a", 0.25, 0.25, 0.6334]], "relaxed_in": "r²SCAN", "starting_structure": "a guess, made by putting other elements into another crystal's structure, and relaxing or resizing it with learned potentials"}, "values": {"filled_shells": {"Ag 4d": {"electrons_per_atom": 9.7, "centre_eV": -5.98, "lower_mark_eV": -7.2, "upper_mark_eV": -4.6}, "Al 3p": {"electrons_per_atom": 2.4, "centre_eV": -4.21, "lower_mark_eV": -8.3, "upper_mark_eV": -0.9}}, "states_at_the_fermi_level_per_eV_per_atom": 0.21, "mean_states_per_eV_per_atom_in_ranges_from_the_fermi_level": {"−1.5 to 0 eV": 0.25, "−0.3 to 0 eV": 0.19, "0 to 0.3 eV": 0.25, "0 to 1.5 eV": 0.31}, "shares_at_the_fermi_level_percent": {"Al 3p": 53, "Ag 4d": 11, "the rest": 35}, "states_at_the_fermi_level_per_eV_per_atom_of_its_element": {"Ag 4d": 0.047, "Al 3p": 0.22}}, "ground_state": {"method": "r²SCAN", "program": "our DFT code", "energy_above_hull_meV_per_atom": 0, "magnetic_order": "none"}, "notes_on_the_results": {"notes": ["Within 1.5 eV of the Fermi level the density of states, per eV and atom and averaged over about 0.1 eV, is highest (0.34) at the lower end of that range. Within 1.5 eV of the Fermi level it is lowest (0.18) at −0.30 eV."]}, "run_times": {"this_property": ["Our DFT code, r²SCAN single point with density of states (4 atoms, 756 k-points, 4,284-point k-mesh for the density of states): 22 s on 4 vCPUs (AMD EPYC)."]}}